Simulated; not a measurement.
{"material": "R-3m Th₃N₄(0001) on Cmce BaB₂Se₆(001)", "family": "junctions of semiconductors and insulators", "design": {"substrate": "BaB2Se6", "film": "Th3N4", "fit": 1}, "method": "One abrupt interface between two stoichiometric slabs in vacuum, at 0 K, with the film strained to the substrate. Indices are on the axes of each space group's standard setting. Each crystal was relaxed beforehand in r²SCAN+rVV10 in VASP. The learned potential PET-MAD ranked its faces and endings, and with D3 chose the arrangement, and but for magnetic metals and some other magnets set the film's thinning and inner displacements and each slab's far face, which DFT holds as they are. r²SCAN+rVV10 in our DFT code (PAW, 480 eV, dipole correction) relaxed up to 6 Å on each side of the interface, and the same atoms of each slab alone, for up to three pairs of endings. The values are those of the pair with the highest work of separation less the cost of its two cuts, which is the potential's less what the bare slabs gain in DFT. Band edges are those of the unstrained bulk crystals in HSE06, plus any spin–orbit shift from r²SCAN in VASP, lined up by the atoms' potentials in each slab's middle, and followed to the interface along any field there.", "check_against_measurements": {"summary": "The valence offsets were compared with published measurements on 103 pairs, whatever face was measured, and the conduction offsets on 40, many of them derived from measured gaps. They were 0.91 and 0.93 eV off (root mean square). Half of the valence offsets were within 0.38 eV, but 19 missed by over 1 eV, and the worst by 3.9 eV. Sorted afterwards, those with a face that is said to be made neutral by a partly filled plane, or with a warning of a field, did no better than predicting no change, and those with a gap of over 6 eV were about 1.2 eV off. The work and the dipole are unchecked. About a fifth of the library was added after this comparison: most of its magnets, ordered alloys and semimetals, every crystal of over 24 atoms, and those with Pr, Nd or a noble gas.", "properties": {"valence offset": {"bar": "missed, with a mean error in a change of 0.92 eV, against a bar of 0.35 and 1.76 for predicting no change", "least_change_taken_as_resolved": "0.95 eV"}, "conduction offset": {"bar": "missed, with a mean error in a change of 0.70 eV, against a bar of 0.35 and 1.42 for predicting no change", "least_change_taken_as_resolved": "0.95 eV"}}}, "known_limit": "Our DFT code often warns that a k-mesh, which is shifted off Γ, lacks the crystal's symmetry. For 107 bulk crystals with that warning, the HSE06 gaps were within 0.1 eV of VASP's. Its effect on the slabs is untested.", "warnings": ["Nothing tests how far the two crystals would react in time, or whether this interface could be grown. Other faces, endings or oxygen contents can give very different values."], "substrate": {"formula": "BaB2Se6", "space_group": "Cmce", "lattice_lengths_A": [11.283, 7.697, 10.299], "face": "(001)", "cells_in_the_ending": 1, "outer_planes_before_relaxing": "Se, Se₂ at 0.5 Å, BaB₂ at 1.4 Å, Se₂ at 2.4 Å", "on_the_relaxed_bare_face": "each element's outermost atom lies at a depth of 0.0 Å for Se, 1.4 Å for B and 1.7 Å for Ba", "hse06_gap_eV": 2.59, "r2scan_rvv10_gap_without_spin_orbit_coupling_eV": 1.95, "spin_orbit_coupling_included": true, "bare_ionisation_energy_eV": 6.03, "bare_electron_affinity_eV": 3.44}, "film": {"formula": "Th3N4", "space_group": "R-3m", "lattice_lengths_A": [3.872, 3.872, 27.299], "face": "(0001)", "cells_in_the_ending": 1, "outer_planes_before_relaxing": "N, Th at 0.6 Å, N at 2.4 Å", "on_the_relaxed_bare_face": "each element's outermost atom lies at a depth of 0.0 Å for N and 0.5 Å for Th", "note": "The lattice lengths are the unstrained crystal's, and the bare levels the strained film's.", "hse06_gap_eV": 2.23, "r2scan_rvv10_gap_without_spin_orbit_coupling_eV": 1.74, "spin_orbit_coupling_included": true, "bare_ionisation_energy_eV": 4.79, "bare_electron_affinity_eV": 2.55}, "fit": "10 cells of Th₃N₄(0001) on 3 of BaB₂Se₆(001), with [10-10] along [1-10], in 130.3 Å² and 248 atoms; the film is strained by +2.5% and −2.1% in the plane and −0.1% along its normal", "values": {"valence_offset_eV": 0.83, "conduction_offset_eV": 0.47, "work_of_separation_J_per_m2": 0.49, "shortest_distance_across_A": 2.83, "interface_dipole_eV": -0.42, "alignment": "staggered (type II), with the lower conduction edge in BaB₂Se₆ and the higher valence edge in Th₃N₄"}, "standard_errors": {}, "definitions": {"valence_offset_eV": "The film's valence edge less the substrate's.", "conduction_offset_eV": "The film's conduction edge less the substrate's.", "work_of_separation_J_per_m2": "The energy to part the interface into two relaxed slabs, with the film still strained.", "shortest_distance_across_A": "The shortest distance between an atom of the substrate and one of the film.", "interface_dipole_eV": "How far joining raises the film's levels against the substrate's, from where a common vacuum level puts them."}, "search": ["the learned potential PET-MAD, with D3's dispersion, relaxed 32 placings, and has a work of separation of 0.52 J/m² for this one", "BaB₂Se₆ ends, before relaxing and in one cell of its face, in Se, Se₂ at 0.5 Å, BaB₂ at 1.4 Å, Se₂ at 2.4 Å", "Th₃N₄ ends, before relaxing and in one cell of its face, in N, Th at 0.6 Å, N at 2.4 Å"], "other_endings": [], "bonding": "shortest distance across 2.83 Å (N–Ba, the film's atom first); contacts within 1.17 times their covalent radii and 0.7 Å of both atoms' shortest: N–Ba 0.8 per nm² at 2.83 Å, Th–Se 5.4 per nm² at 3.04–3.49 Å", "structure": {"cell_A": [[6.829, 0.0, 0.0], [0.646, 19.076, 0.0], [0.0, 0.0, 50.4]], "symbols": "Se Se Se Ba B B Se Se Se Se Se Se Ba B B Se Se Se Se Se Se Ba B B Se Se Se Se Se Se Ba B B Se Se Se Se Se Se Ba B B Se Se Se Se Se Se Ba B B Se Se Se Se Se Se Ba B B Se Se Se Se Se Se Ba B B Se Se Se Se Se Se Ba B B Se Se Se Se Se Se Ba B B Se Se Se Se Se Se Ba B B Se Se Se Se Se Se Ba B B Se Se Se N Th N Th N Th N N Th N Th N Th N N Th N Th N Th N N Th N Th N Th N N Th N Th N Th N N Th N Th N Th N N Th N Th N Th N N Th N Th N Th N N Th N Th N Th N N Th N Th N Th N N Th N Th N Th N N Th N Th N Th N N Th N Th N Th N N Th N Th N Th N N Th N Th N Th N N Th N Th N Th N N Th N Th N Th N N Th N Th N Th N N Th N Th N Th N N Th N Th N Th N", "substrate_atoms": 108, "positions_from_the_learned_potential_A": [[4.14, 3.94, 6.74], [3.72, 0.76, 7.11], [0.42, 3.17, 7.1], [6.81, 0.02, 8.48], [5.67, 3.95, 8.11], [3.57, 2.52, 8.11], [5.94, 5.74, 9.03], [1.8, 2.91, 9.03], [4.98, 2.71, 9.64], [2.93, 5.71, 11.87], [1.15, 2.51, 12.33], [6.57, 6.2, 12.33], [4.66, 3.18, 13.31], [1.43, 5.64, 13.31], [1.06, 0.72, 13.31], [1.34, 3.85, 14.28], [2.75, 0.15, 14.28], [6.39, 0.64, 14.75], [4.22, 3.82, 17.02], [3.51, 0.67, 17.48], [0.58, 3.33, 17.48], [0.0, 0.0, 18.46], [5.72, 3.9, 18.46], [3.6, 2.46, 18.46], [5.81, 5.69, 19.43], [1.91, 3.02, 19.43], [5.1, 2.54, 19.89], [2.96, 5.76, 22.15], [1.35, 2.52, 22.67], [6.66, 6.07, 22.64], [4.73, 3.18, 23.27], [1.53, 5.61, 23.67], [1.13, 0.74, 23.64], [1.58, 3.81, 24.69], [2.81, 0.16, 24.71], [6.33, 0.79, 24.88], [6.63, 10.3, 6.74], [6.21, 7.12, 7.11], [2.92, 9.53, 7.1], [2.47, 6.38, 8.48], [1.33, 10.31, 8.11], [6.06, 8.87, 8.11], [1.6, 12.1, 9.03], [4.29, 9.27, 9.03], [0.64, 9.07, 9.64], [5.42, 12.07, 11.87], [3.64, 8.86, 12.33], [2.23, 12.56, 12.33], [7.15, 9.54, 13.31], [3.92, 11.99, 13.31], [3.55, 7.08, 13.31], [3.84, 10.21, 14.28], [5.24, 6.51, 14.28], [2.05, 7.0, 14.75], [6.71, 10.18, 17.02], [6.0, 7.03, 17.48], [3.08, 9.69, 17.48], [2.49, 6.36, 18.46], [1.38, 10.26, 18.46], [6.09, 8.82, 18.46], [1.47, 12.04, 19.43], [4.4, 9.38, 19.43], [0.76, 8.89, 19.89], [5.37, 12.17, 22.1], [3.74, 8.89, 22.59], [2.2, 12.45, 22.69], [7.13, 9.52, 23.27], [3.94, 11.97, 23.6], [3.64, 7.12, 23.55], [4.07, 10.18, 24.56], [5.31, 6.5, 24.57], [2.11, 7.12, 24.99], [2.29, 16.66, 6.74], [1.87, 13.47, 7.11], [5.41, 15.89, 7.1], [4.96, 12.74, 8.48], [3.83, 16.67, 8.11], [1.72, 15.23, 8.11], [4.09, 18.46, 9.03], [6.78, 15.63, 9.03], [3.13, 15.42, 9.64], [1.09, 18.43, 11.87], [6.13, 15.22, 12.33], [4.72, 18.92, 12.33], [2.81, 15.9, 13.31], [6.42, 18.35, 13.31], [6.04, 13.44, 13.31], [6.33, 16.57, 14.28], [0.91, 12.87, 14.28], [4.54, 13.36, 14.75], [2.38, 16.54, 17.02], [1.67, 13.39, 17.48], [5.57, 16.05, 17.48], [4.98, 12.72, 18.46], [3.87, 16.62, 18.46], [1.76, 15.17, 18.46], [3.96, 18.4, 19.43], [6.89, 15.74, 19.43], [3.25, 15.25, 19.89], [1.1, 18.42, 22.25], [6.25, 15.29, 22.68], [4.66, 18.76, 22.69], [2.77, 15.9, 23.68], [6.4, 18.34, 23.65], [6.07, 13.48, 23.55], [6.27, 16.56, 24.72], [0.83, 12.8, 24.62], [4.56, 13.37, 24.98], [4.1, 4.85, 43.66], [2.97, 6.81, 43.1], [1.96, 4.65, 41.24], [4.21, 4.7, 40.06], [3.18, 6.56, 38.87], [2.02, 4.6, 37.02], [4.25, 4.65, 36.45], [1.99, 4.62, 34.57], [4.23, 4.66, 34.0], [3.2, 6.53, 32.15], [5.53, 6.51, 30.99], [4.25, 4.58, 29.77], [3.37, 6.28, 28.0], [5.57, 6.33, 27.49], [3.97, 1.03, 43.66], [2.84, 3.0, 43.1], [1.83, 0.84, 41.24], [4.08, 0.89, 40.06], [3.05, 2.74, 38.87], [1.89, 0.79, 37.02], [4.13, 0.83, 36.45], [1.86, 0.81, 34.57], [4.1, 0.85, 34.0], [3.07, 2.72, 32.15], [5.37, 2.68, 30.98], [4.11, 0.85, 29.84], [3.23, 2.52, 27.95], [5.44, 2.57, 27.45], [0.62, 2.94, 43.66], [6.32, 4.9, 43.1], [5.31, 2.74, 41.24], [0.73, 2.79, 40.06], [6.53, 4.65, 38.87], [5.37, 2.7, 37.02], [0.78, 2.74, 36.45], [5.34, 2.72, 34.57], [0.75, 2.76, 34.0], [6.55, 4.62, 32.15], [2.01, 4.61, 31.0], [0.79, 2.69, 29.82], [6.69, 4.4, 27.99], [2.1, 4.47, 27.48], [4.48, 16.29, 43.66], [3.36, 18.26, 43.1], [2.35, 16.1, 41.24], [4.6, 16.15, 40.06], [3.56, 18.0, 38.87], [2.41, 16.05, 37.02], [4.64, 16.09, 36.45], [2.38, 16.07, 34.57], [4.61, 16.11, 34.0], [3.58, 17.98, 32.15], [5.82, 17.91, 30.97], [4.57, 16.19, 29.88], [3.71, 17.74, 27.92], [5.97, 17.81, 27.48], [1.13, 18.2, 43.66], [6.19, 1.09, 43.1], [5.83, 18.0, 41.24], [1.25, 18.05, 40.06], [6.4, 0.83, 38.87], [5.89, 17.96, 37.02], [1.29, 18.0, 36.45], [5.86, 17.98, 34.57], [1.26, 18.02, 34.0], [6.42, 0.81, 32.15], [1.94, 0.83, 30.98], [1.35, 17.76, 29.59], [6.57, 0.61, 27.97], [1.97, 0.66, 27.48], [4.35, 12.48, 43.66], [3.23, 14.44, 43.1], [2.22, 12.28, 41.24], [4.47, 12.33, 40.06], [3.43, 14.19, 38.87], [2.28, 12.23, 37.02], [4.51, 12.28, 36.45], [2.25, 12.25, 34.57], [4.48, 12.3, 34.0], [3.45, 14.16, 32.15], [5.67, 14.14, 30.78], [4.38, 11.98, 29.75], [3.51, 13.97, 27.98], [5.9, 14.05, 28.34], [1.0, 14.39, 43.66], [6.71, 16.35, 43.1], [5.7, 14.19, 41.24], [1.12, 14.24, 40.06], [6.91, 16.09, 38.87], [5.76, 14.14, 37.02], [1.16, 14.18, 36.45], [5.73, 14.16, 34.57], [1.13, 14.2, 34.0], [6.93, 16.07, 32.15], [2.42, 16.05, 31.03], [1.71, 14.24, 29.62], [7.24, 15.96, 27.95], [2.56, 15.91, 27.12], [4.23, 8.66, 43.66], [3.1, 10.63, 43.1], [2.09, 8.47, 41.24], [4.34, 8.52, 40.06], [3.31, 10.37, 38.87], [2.15, 8.42, 37.02], [4.38, 8.46, 36.45], [2.12, 8.44, 34.57], [4.35, 8.48, 34.0], [3.32, 10.35, 32.15], [5.65, 10.34, 31.05], [4.95, 8.48, 29.65], [3.63, 10.24, 28.03], [5.81, 10.19, 27.27], [0.88, 10.57, 43.66], [6.58, 12.53, 43.1], [5.57, 10.37, 41.24], [0.99, 10.42, 40.06], [6.78, 12.28, 38.87], [5.63, 10.33, 37.02], [1.03, 10.37, 36.45], [5.6, 10.35, 34.57], [1.0, 10.39, 34.0], [6.8, 12.25, 32.15], [2.29, 12.21, 31.0], [0.95, 10.51, 29.82], [7.03, 11.99, 27.94], [2.4, 12.05, 27.41], [0.75, 6.76, 43.66], [6.45, 8.72, 43.1], [5.44, 6.56, 41.24], [0.86, 6.61, 40.06], [6.66, 8.46, 38.87], [5.5, 6.51, 37.02], [0.9, 6.55, 36.45], [5.47, 6.53, 34.57], [0.88, 6.57, 34.0], [6.67, 8.44, 32.15], [2.04, 8.39, 30.81], [0.82, 6.4, 29.9], [6.73, 8.23, 27.98], [2.29, 8.32, 28.34]], "relaxed_positions_A": [[4.14, 3.94, 6.74], [3.72, 0.76, 7.11], [0.42, 3.17, 7.1], [6.81, 0.02, 8.48], [5.67, 3.95, 8.11], [3.57, 2.52, 8.11], [5.94, 5.74, 9.03], [1.8, 2.91, 9.03], [4.98, 2.71, 9.64], [2.93, 5.71, 11.87], [1.15, 2.51, 12.33], [6.57, 6.2, 12.33], [4.66, 3.18, 13.31], [1.43, 5.64, 13.31], [1.06, 0.72, 13.31], [1.34, 3.85, 14.28], [2.75, 0.15, 14.28], [6.39, 0.64, 14.75], [4.22, 3.82, 17.02], [3.51, 0.67, 17.48], [0.58, 3.33, 17.48], [0.0, 0.0, 18.46], [5.72, 3.9, 18.46], [3.6, 2.46, 18.46], [5.81, 5.69, 19.43], [1.91, 3.02, 19.43], [5.1, 2.54, 19.89], [3.01, 5.68, 22.09], [1.35, 2.49, 22.66], [6.67, 6.03, 22.6], [4.74, 3.14, 23.33], [1.56, 5.57, 23.59], [1.14, 0.73, 23.67], [1.57, 3.81, 24.66], [2.85, 0.28, 24.77], [6.35, 0.8, 24.89], [6.63, 10.3, 6.74], [6.21, 7.12, 7.11], [2.92, 9.53, 7.1], [2.47, 6.38, 8.48], [1.33, 10.31, 8.11], [6.06, 8.87, 8.11], [1.6, 12.1, 9.03], [4.29, 9.27, 9.03], [0.64, 9.07, 9.64], [5.42, 12.07, 11.87], [3.64, 8.86, 12.33], [2.23, 12.56, 12.33], [7.15, 9.54, 13.31], [3.92, 11.99, 13.31], [3.55, 7.08, 13.31], [3.84, 10.21, 14.28], [5.24, 6.51, 14.28], [2.05, 7.0, 14.75], [6.71, 10.18, 17.02], [6.0, 7.03, 17.48], [3.08, 9.69, 17.48], [2.49, 6.36, 18.46], [1.38, 10.26, 18.46], [6.09, 8.82, 18.46], [1.47, 12.04, 19.43], [4.4, 9.38, 19.43], [0.76, 8.89, 19.89], [5.36, 12.17, 22.11], [3.78, 8.85, 22.56], [2.11, 12.38, 22.67], [7.16, 9.51, 23.29], [3.88, 11.94, 23.55], [3.67, 7.05, 23.5], [4.07, 10.16, 24.53], [5.35, 6.47, 24.54], [2.13, 7.07, 24.88], [2.29, 16.66, 6.74], [1.87, 13.47, 7.11], [5.41, 15.89, 7.1], [4.96, 12.74, 8.48], [3.83, 16.67, 8.11], [1.72, 15.23, 8.11], [4.09, 18.46, 9.03], [6.78, 15.63, 9.03], [3.13, 15.42, 9.64], [1.09, 18.43, 11.87], [6.13, 15.22, 12.33], [4.72, 18.92, 12.33], [2.81, 15.9, 13.31], [6.42, 18.35, 13.31], [6.04, 13.44, 13.31], [6.33, 16.57, 14.28], [0.91, 12.87, 14.28], [4.54, 13.36, 14.75], [2.38, 16.54, 17.02], [1.67, 13.39, 17.48], [5.57, 16.05, 17.48], [4.98, 12.72, 18.46], [3.87, 16.62, 18.46], [1.76, 15.17, 18.46], [3.96, 18.4, 19.43], [6.89, 15.74, 19.43], [3.25, 15.25, 19.89], [1.13, 18.35, 22.35], [6.18, 15.31, 22.77], [4.66, 18.81, 22.72], [2.64, 16.0, 24.19], [6.38, 18.34, 23.69], [6.0, 13.49, 23.59], [6.11, 16.6, 24.81], [0.8, 12.8, 24.62], [4.45, 13.3, 24.95], [4.09, 4.95, 43.62], [2.97, 6.91, 43.06], [1.96, 4.75, 41.2], [4.21, 4.8, 40.02], [3.17, 6.66, 38.83], [2.02, 4.71, 36.98], [4.25, 4.75, 36.41], [1.99, 4.73, 34.53], [4.22, 4.77, 33.96], [3.19, 6.63, 32.11], [5.48, 6.62, 30.92], [4.25, 4.69, 29.76], [3.25, 6.5, 27.93], [5.51, 6.55, 27.51], [3.96, 1.13, 43.62], [2.84, 3.1, 43.06], [1.83, 0.94, 41.2], [4.08, 0.99, 40.02], [3.04, 2.84, 38.83], [1.89, 0.89, 36.98], [4.12, 0.93, 36.41], [1.86, 0.91, 34.53], [4.09, 0.95, 33.96], [3.06, 2.82, 32.11], [5.34, 2.8, 30.94], [4.13, 0.91, 29.75], [3.15, 2.68, 27.93], [5.36, 2.74, 27.37], [0.61, 3.04, 43.62], [6.32, 5.01, 43.06], [5.31, 2.84, 41.2], [0.73, 2.9, 40.02], [6.52, 4.75, 38.83], [5.37, 2.8, 36.98], [0.77, 2.84, 36.41], [5.34, 2.82, 34.53], [0.74, 2.86, 33.96], [6.54, 4.73, 32.11], [2.0, 4.71, 30.93], [0.76, 2.79, 29.74], [6.61, 4.58, 27.94], [2.01, 4.63, 27.44], [4.48, 16.4, 43.62], [3.36, 18.36, 43.06], [2.34, 16.2, 41.2], [4.59, 16.25, 40.02], [3.56, 18.1, 38.83], [2.4, 16.15, 36.98], [4.64, 16.19, 36.41], [2.38, 16.17, 34.53], [4.61, 16.21, 33.96], [3.58, 18.08, 32.11], [5.85, 18.05, 30.9], [4.57, 16.2, 29.74], [3.69, 17.91, 27.87], [5.93, 17.97, 27.43], [1.13, 18.3, 43.62], [6.19, 1.19, 43.06], [5.82, 18.11, 41.2], [1.24, 18.16, 40.02], [6.39, 0.94, 38.83], [5.88, 18.06, 36.98], [1.29, 18.1, 36.41], [5.86, 18.08, 34.53], [1.26, 18.12, 33.96], [6.41, 0.91, 32.11], [1.88, 0.89, 30.91], [1.32, 18.01, 29.67], [6.51, 0.79, 27.93], [1.92, 0.81, 27.42], [4.35, 12.58, 43.62], [3.23, 14.54, 43.06], [2.22, 12.38, 41.2], [4.46, 12.43, 40.02], [3.43, 14.29, 38.83], [2.27, 12.34, 36.98], [4.51, 12.38, 36.41], [2.25, 12.36, 34.53], [4.48, 12.4, 33.96], [3.45, 14.26, 32.11], [5.76, 14.25, 30.87], [4.57, 12.34, 29.76], [3.6, 14.14, 27.92], [5.88, 14.21, 27.64], [1.0, 14.49, 43.62], [6.71, 16.45, 43.06], [5.69, 14.29, 41.2], [1.11, 14.34, 40.02], [6.91, 16.2, 38.83], [5.75, 14.24, 36.98], [1.16, 14.29, 36.41], [5.73, 14.26, 34.53], [1.13, 14.3, 33.96], [6.93, 16.17, 32.11], [2.4, 16.15, 30.98], [1.28, 14.34, 29.74], [7.15, 16.06, 27.9], [2.52, 16.06, 27.02], [4.22, 8.76, 43.62], [3.1, 10.73, 43.06], [2.09, 8.57, 41.2], [4.33, 8.62, 40.02], [3.3, 10.47, 38.83], [2.14, 8.52, 36.98], [4.38, 8.56, 36.41], [2.12, 8.54, 34.53], [4.35, 8.58, 33.96], [3.32, 10.45, 32.11], [5.63, 10.44, 30.97], [4.46, 8.57, 29.78], [3.49, 10.32, 27.96], [5.72, 10.34, 27.36], [0.87, 10.67, 43.62], [6.58, 12.64, 43.06], [5.57, 10.48, 41.2], [0.98, 10.53, 40.02], [6.78, 12.38, 38.83], [5.62, 10.43, 36.98], [1.03, 10.47, 36.41], [5.6, 10.45, 34.53], [1.0, 10.49, 33.96], [6.8, 12.36, 32.11], [2.28, 12.35, 30.9], [1.01, 10.47, 29.8], [6.94, 12.19, 27.94], [2.36, 12.27, 27.56], [0.74, 6.86, 43.62], [6.45, 8.82, 43.06], [5.44, 6.66, 41.2], [0.86, 6.71, 40.02], [6.65, 8.57, 38.83], [5.49, 6.61, 36.98], [0.9, 6.66, 36.41], [5.47, 6.63, 34.53], [0.87, 6.67, 33.96], [6.67, 8.54, 32.11], [2.14, 8.54, 30.9], [0.92, 6.61, 29.78], [6.76, 8.41, 28.02], [2.18, 8.5, 27.62]], "largest_force_eV_per_A": 0.066}, "run_times": ["structure search with the learned potential PET-MAD and D3 (248 atoms): 382 s on 16 vCPUs (Intel Xeon).", "r²SCAN+rVV10 potentials and edges of a bulk crystal in our DFT code, 2 runs (7 to 18 atoms): 6 to 7 s each on 16 vCPUs (AMD EPYC).", "HSE06 band edges of a bulk crystal in our DFT code, 2 runs (7 to 18 atoms): 7 to 23 s each on 16 vCPUs (AMD EPYC, Intel Xeon).", "r²SCAN+rVV10 relaxation of a slab in our DFT code, 2 runs (248 atoms): 1,702 to 3,643 s each on 60 vCPUs (Intel Xeon).", "r²SCAN+rVV10 single point of a slab in our DFT code (248 atoms): 449 s on 60 vCPUs (Intel Xeon).", "r²SCAN+rVV10 relaxation of a slab in our DFT code, 2 runs (108 to 140 atoms): 336 to 1,051 s each on 16 vCPUs (Intel Xeon).", "r²SCAN+rVV10 single point of a slab in our DFT code, 2 runs (108 to 140 atoms): 137 to 187 s each on 16 vCPUs (Intel Xeon)."]}